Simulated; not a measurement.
{"material": "Fm-3m Tl₂PtCl₆(111) on P-6m2 InSe(0001)", "family": "junctions of semiconductors and insulators", "design": {"substrate": "InSe P-6m2", "film": "Tl2PtCl6", "fit": 1}, "method": "One abrupt interface between two stoichiometric slabs in vacuum, at 0 K, with the film strained to the substrate. Indices are on the axes of each space group's standard setting. Each crystal was relaxed beforehand in r²SCAN+rVV10 in VASP. The learned potential PET-MAD ranked its faces and endings, and with D3 chose the arrangement, and but for magnetic metals and some other magnets set the film's thinning and inner displacements and each slab's far face, which DFT holds as they are. r²SCAN+rVV10 in our DFT code (PAW, 480 eV, dipole correction) relaxed up to 6 Å on each side of the interface, and the same atoms of each slab alone, for up to three pairs of endings. The values are those of the pair with the highest work of separation less the cost of its two cuts, which is the potential's less what the bare slabs gain in DFT. Band edges are those of the unstrained bulk crystals in HSE06, plus any spin–orbit shift from r²SCAN in VASP, lined up by the atoms' potentials in each slab's middle, and followed to the interface along any field there.", "check_against_measurements": {"summary": "The valence offsets were compared with published measurements on 103 pairs, whatever face was measured, and the conduction offsets on 40, many of them derived from measured gaps. They were 0.91 and 0.93 eV off (root mean square). Half of the valence offsets were within 0.38 eV, but 19 missed by over 1 eV, and the worst by 3.9 eV. Sorted afterwards, those with a face that is said to be made neutral by a partly filled plane, or with a warning of a field, did no better than predicting no change, and those with a gap of over 6 eV were about 1.2 eV off. The work and the dipole are unchecked. About a fifth of the library was added after this comparison: most of its magnets, ordered alloys and semimetals, every crystal of over 24 atoms, and those with Pr, Nd or a noble gas.", "properties": {"valence offset": {"bar": "missed, with a mean error in a change of 0.92 eV, against a bar of 0.35 and 1.76 for predicting no change", "least_change_taken_as_resolved": "0.95 eV"}, "conduction offset": {"bar": "missed, with a mean error in a change of 0.70 eV, against a bar of 0.35 and 1.42 for predicting no change", "least_change_taken_as_resolved": "0.95 eV"}}}, "known_limit": "Our DFT code often warns that a k-mesh, which is shifted off Γ, lacks the crystal's symmetry. For 107 bulk crystals with that warning, the HSE06 gaps were within 0.1 eV of VASP's. Its effect on the slabs is untested.", "warnings": ["Nothing tests how far the two crystals would react in time, or whether this interface could be grown. Other faces, endings or oxygen contents can give very different values."], "substrate": {"formula": "InSe", "space_group": "P-6m2", "lattice_lengths_A": [4.026, 4.026, 16.891], "face": "(0001)", "cells_in_the_ending": 1, "outer_planes_before_relaxing": "Se, In at 1.3 Å", "on_the_relaxed_bare_face": "each element's outermost atom lies at a depth of 0.0 Å for Se and 1.3 Å for In", "hse06_gap_eV": 1.1, "r2scan_rvv10_gap_without_spin_orbit_coupling_eV": 0.79, "spin_orbit_coupling_included": true, "bare_ionisation_energy_eV": 5.66, "bare_electron_affinity_eV": 4.56}, "film": {"formula": "Tl2PtCl6", "space_group": "Fm-3m", "lattice_lengths_A": [9.698, 9.698, 9.698], "face": "(111)", "cells_in_the_ending": 1, "outer_planes_before_relaxing": "TlCl₃, Pt at 1.4 Å, TlCl₃ at 2.8 Å", "on_the_relaxed_bare_face": "each element's outermost atom lies at a depth of 0.0 Å for Cl, 0.2 Å for Tl and 1.3 Å for Pt", "note": "The lattice lengths are the unstrained crystal's, and the bare levels the strained film's.", "hse06_gap_eV": 2.56, "r2scan_rvv10_gap_without_spin_orbit_coupling_eV": 1.67, "spin_orbit_coupling_included": true, "bare_ionisation_energy_eV": 7.43, "bare_electron_affinity_eV": 4.87}, "fit": "1 cell of Tl₂PtCl₆(111) on 3 of InSe(0001), with [10-1] along [1-100], in 42.1 Å² and 84 atoms; the film is strained by +1.7% and +1.7% in the plane and −1.0% along its normal", "values": {"valence_offset_eV": -1.66, "conduction_offset_eV": -0.2, "work_of_separation_J_per_m2": 0.26, "shortest_distance_across_A": 3.41, "interface_dipole_eV": 0.11, "alignment": "staggered (type II), with the lower conduction edge in Tl₂PtCl₆ and the higher valence edge in InSe"}, "standard_errors": {}, "definitions": {"valence_offset_eV": "The film's valence edge less the substrate's.", "conduction_offset_eV": "The film's conduction edge less the substrate's.", "work_of_separation_J_per_m2": "The energy to part the interface into two relaxed slabs, with the film still strained.", "shortest_distance_across_A": "The shortest distance between an atom of the substrate and one of the film.", "interface_dipole_eV": "How far joining raises the film's levels against the substrate's, from where a common vacuum level puts them."}, "search": ["the learned potential PET-MAD, with D3's dispersion, relaxed 32 placings, and has a work of separation of 0.29 J/m² for this one", "InSe ends, before relaxing and in one cell of its face, in Se, In at 1.3 Å", "Tl₂PtCl₆ ends, before relaxing and in one cell of its face, in TlCl₃, Pt at 1.4 Å, TlCl₃ at 2.8 Å"], "other_endings": [], "bonding": "shortest distance across 3.41 Å (Tl–Se, the film's atom first); contacts within 1.17 times their covalent radii and 0.7 Å of both atoms' shortest: none", "structure": {"cell_A": [[0.0, 6.973, 0.0], [-6.039, -3.487, 0.0], [0.0, 0.0, 67.2]], "symbols": "Se In In Se Se In In Se Se In In Se Se In In Se Se In In Se Se In In Se Se In In Se Se In In Se Se In In Se Se In In Se Se In In Se Se In In Se Tl Cl Cl Cl Pt Cl Cl Cl Tl Tl Cl Cl Cl Pt Cl Cl Cl Tl Tl Cl Cl Cl Pt Cl Cl Cl Tl Tl Cl Cl Cl Pt Cl Cl Cl Tl", "substrate_atoms": 48, "positions_from_the_learned_potential_A": [[-4.02, 0.01, 6.98], [-4.02, 2.33, 8.25], [-4.03, 2.32, 11.04], [-4.03, -0.0, 12.31], [-2.01, 1.16, 15.43], [-4.03, -0.0, 16.7], [-4.03, -0.0, 19.49], [-2.01, 1.16, 20.75], [-4.03, -0.0, 23.88], [-4.03, 2.32, 25.14], [-4.03, 2.32, 27.93], [-4.03, -0.0, 29.2], [-2.01, 1.16, 32.32], [-4.03, -0.0, 33.6], [-4.06, -0.02, 36.39], [-2.01, 1.16, 37.59], [-6.03, -3.48, 6.98], [-6.03, -1.16, 8.25], [0.0, 2.32, 11.04], [0.0, 0.0, 12.31], [-4.03, -2.32, 15.43], [0.0, 0.0, 16.7], [0.0, 0.0, 19.49], [-4.03, -2.32, 20.75], [0.0, 0.0, 23.88], [0.0, 2.32, 25.14], [0.0, 2.32, 27.93], [0.0, 0.0, 29.2], [-4.03, -2.32, 32.32], [-6.04, -3.48, 33.59], [-6.01, 3.47, 36.39], [-4.03, 4.65, 37.67], [-2.01, 3.49, 6.98], [-2.01, -1.16, 8.25], [-2.01, 5.81, 11.04], [-2.01, 3.49, 12.31], [0.0, 4.65, 15.43], [-2.01, 3.49, 16.7], [-2.01, 3.49, 19.49], [0.0, 4.65, 20.75], [-2.01, 3.49, 23.88], [-2.01, 5.81, 25.14], [-2.01, 5.81, 27.93], [-2.01, 3.49, 29.2], [0.0, 4.65, 32.32], [-2.01, 3.49, 33.59], [-2.01, 3.52, 36.39], [-0.0, 4.65, 37.66], [-3.9, 4.7, 60.14], [-0.83, 6.37, 60.22], [-3.99, 1.23, 60.21], [-0.83, 3.05, 60.22], [-5.91, 1.22, 58.89], [-4.96, -0.42, 57.53], [-1.78, 4.71, 57.53], [-4.96, 2.88, 57.53], [-1.89, 1.23, 57.48], [-5.91, 1.23, 54.62], [-2.87, 2.87, 54.58], [-6.02, -2.23, 54.58], [-2.81, -0.45, 54.58], [-1.89, 1.23, 53.25], [-0.91, -0.41, 51.92], [-3.8, 1.19, 51.91], [-0.96, 2.9, 51.91], [-3.9, 4.71, 51.88], [-1.89, 1.23, 49.07], [-4.89, -0.62, 49.04], [-1.99, 4.74, 49.04], [-4.83, 3.04, 49.04], [-3.9, 4.71, 47.71], [-2.92, 3.07, 46.37], [-5.81, -2.3, 46.37], [-2.97, -0.59, 46.37], [-5.92, 1.23, 46.34], [-3.92, 4.7, 43.5], [-0.84, 6.34, 43.4], [-4.03, 1.23, 43.39], [-0.83, 3.05, 43.41], [-5.94, 1.21, 42.03], [-4.97, -0.45, 40.7], [-1.83, 4.68, 40.72], [-4.99, 2.88, 40.68], [-1.9, 1.22, 41.01]], "relaxed_positions_A": [[-4.02, 0.01, 6.98], [-4.02, 2.33, 8.25], [-4.03, 2.32, 11.04], [-4.03, 0.0, 12.31], [-2.01, 1.16, 15.43], [-4.03, 0.0, 16.7], [-4.03, 0.0, 19.49], [-2.01, 1.16, 20.75], [-4.03, 0.0, 23.88], [-4.03, 2.32, 25.14], [-4.03, 2.32, 27.93], [-4.03, 0.0, 29.2], [-2.01, 1.16, 32.32], [-4.02, -0.0, 33.58], [-4.04, -0.01, 36.37], [-2.01, 1.16, 37.6], [-6.03, -3.48, 6.98], [-6.03, -1.16, 8.25], [0.0, 2.32, 11.04], [0.0, 0.0, 12.31], [-4.03, -2.32, 15.43], [0.0, 0.0, 16.7], [0.0, 0.0, 19.49], [-4.03, -2.32, 20.75], [0.0, 0.0, 23.88], [0.0, 2.32, 25.14], [0.0, 2.32, 27.93], [0.0, 0.0, 29.2], [-4.03, -2.32, 32.32], [-6.04, -3.48, 33.58], [-6.01, 3.48, 36.37], [-4.02, 4.65, 37.67], [-2.01, 3.49, 6.98], [-2.01, -1.16, 8.25], [-2.01, 5.81, 11.04], [-2.01, 3.49, 12.31], [0.0, 4.65, 15.43], [-2.01, 3.49, 16.7], [-2.01, 3.49, 19.49], [0.0, 4.65, 20.75], [-2.01, 3.49, 23.88], [-2.01, 5.81, 25.14], [-2.01, 5.81, 27.93], [-2.01, 3.49, 29.2], [0.0, 4.65, 32.32], [-2.02, 3.49, 33.58], [-2.01, 3.52, 36.37], [0.01, 4.65, 37.63], [-3.92, 4.69, 60.05], [-0.85, 6.36, 60.14], [-4.01, 1.22, 60.13], [-0.85, 3.04, 60.14], [-5.93, 1.21, 58.8], [-4.98, -0.43, 57.44], [-1.8, 4.7, 57.44], [-4.98, 2.87, 57.45], [-1.91, 1.21, 57.4], [-5.93, 1.21, 54.53], [-2.89, 2.85, 54.5], [-6.04, -2.25, 54.5], [-2.83, -0.46, 54.5], [-1.91, 1.21, 53.17], [-0.93, -0.43, 51.83], [-3.82, 1.18, 51.83], [-0.98, 2.88, 51.83], [-3.92, 4.7, 51.8], [-1.91, 1.21, 48.99], [-4.91, -0.63, 48.96], [-2.01, 4.73, 48.96], [-4.85, 3.03, 48.95], [-3.92, 4.7, 47.62], [-2.94, 3.06, 46.29], [-5.83, -2.31, 46.29], [-2.99, -0.6, 46.29], [-5.94, 1.21, 46.25], [-3.93, 4.7, 43.41], [-0.86, 6.34, 43.42], [-4.04, 1.23, 43.41], [-0.83, 3.05, 43.43], [-5.94, 1.21, 42.05], [-4.98, -0.45, 40.74], [-1.83, 4.68, 40.75], [-5.0, 2.87, 40.72], [-1.91, 1.21, 41.0]], "largest_force_eV_per_A": 0.016}, "run_times": ["structure search with the learned potential PET-MAD and D3 (84 atoms): 159 s on 16 vCPUs (AMD EPYC).", "r²SCAN+rVV10 potentials and edges of a bulk crystal in our DFT code, 2 runs (8 to 9 atoms): 7 s each on 16 vCPUs (AMD EPYC).", "HSE06 band edges of a bulk crystal in our DFT code, 2 runs (8 to 9 atoms): 10 to 12 s each on 16 vCPUs (AMD EPYC).", "r²SCAN+rVV10 relaxation of a slab in our DFT code, 3 runs (36 to 84 atoms): 48 to 370 s each on 16 vCPUs (AMD EPYC).", "r²SCAN+rVV10 single point of a slab in our DFT code, 3 runs (36 to 84 atoms): 34 to 118 s each on 16 vCPUs (AMD EPYC)."]}